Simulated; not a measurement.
{"material": "I4/mmm NbPd₃(001) on Fd-3m ZnGa₂O₄(100)", "family": "metals on semiconductors and insulators", "design": {"substrate": "ZnGa2O4", "film": "NbPd3", "fit": 1}, "method": "One abrupt interface between two stoichiometric slabs in vacuum, at 0 K, with the film strained to the substrate. Indices are on the axes of each space group's standard setting. Each crystal was relaxed beforehand in r²SCAN+rVV10 in VASP. The learned potential PET-MAD ranked its faces and endings, and with D3 chose the arrangement, and but for magnetic metals and some other magnets set the film's thinning and inner displacements and each slab's far face, which DFT holds as they are. r²SCAN+rVV10 in our DFT code (PAW, 480 eV, dipole correction) relaxed up to 6 Å on each side of the interface, and the same atoms of each slab alone, for up to three pairs of endings. The values are those of the pair with the highest work of separation less the cost of its two cuts, which is the potential's less what the bare slabs gain in DFT. That pair's bare substrate is then looked up in a table, made once beforehand, of the slabs that this library's calculations relaxed for the same cut of that face. The lowest in the same cell and on the same k-mesh is taken, unless one on another mesh, or in a smaller cell that tiles this one, is clearly lower. Any with more paired anions is passed over. The table's slab is run as it stands, in this cell and on this k-mesh, and here it's 0.52 J/m² lower than the search's own. So the work of separation, the substrate's bare levels and the dipole are that slab's. The bare film is the search's own, and may not be its lowest. The field that carries the joined cell's band edges to the interface is still fitted with the search's own slab. Band edges are those of the unstrained bulk crystals in HSE06, plus any spin–orbit shift, lined up by the atoms' potentials in each slab's middle, and followed to the interface along any field there. The spin–orbit shifts of ZnGa₂O₄ are from r²SCAN in VASP. For ZnGa₂O₄, VASP's first run ended with a residual of over 0.02 in its density, so the shifts are a second's, which left the kinetic energy's density unmixed.", "check_against_measurements": {"summary": "The barriers were compared with published measurements on 249 pairs, whatever face was measured and with a pair's two barriers related by its measured gap, and were 0.45 eV off for electrons and 0.53 for holes (root mean square), with the largest misses on wide gaps. Their differences between two substrates under one metal beat predicting none, though for electrons only narrowly without the gaps of over 5 eV, but those between two metals on one substrate didn't: they were 0.44 eV off against 0.38, though 70% of those measured at 0.2 eV or more had the right sign. The works were compared with those of 62 pairs, mostly from liquid drops on ceramics or glass and then raised by 28% (the median by which the solid metals' calculated surface energies exceed their liquids' measured surface tensions), and were 0.76 J/m² too high on average, most of all on nitrides, SiC and diamond, and their differences were worse than predicting none (1.04 against 0.54 J/m²). The dipole is unchecked. Where two metals' barriers were calculated to differ by 0.65 eV or more, the measured difference was typically a third of that, so a ranking of metals is the calculation's, and may not hold in real contacts. The 25 electron barriers that were calculated at 0.6 eV or less, with 1.5 eV or more for holes, were 0.5 eV too low on average. About a fifth of the library was added after this comparison: most of its magnets, ordered alloys and semimetals, every crystal of over 24 atoms, and those with Pr, Nd or a noble gas. Eleven electron barriers with those metals, seven of them Cr's, were then 0.77 eV off, or 0.43 without Cr on BN, which was 2.2 eV too low. Three more were stopped unfinished.", "properties": {"electron barrier": {"bar": "missed, with an error in a change of substrate of 0.63 eV, against a bar of 0.40 and 1.31 for predicting no change", "least_change_taken_as_resolved": "0.65 eV"}, "hole barrier": {"bar": "missed, with an error in a change of substrate of 0.80 eV, against a bar of 0.40 and 1.71 for predicting no change", "least_change_taken_as_resolved": "0.8 eV"}}, "failed": {"a barrier's change between two metals on one substrate": "an error of 0.44 eV, against a bar of 0.40 and 0.38 for predicting no change", "work of separation": "an error in a change of 1.04 J/m², against a bar of 0.45 and 0.54 for predicting no change"}}, "known_limit": "Against measurements of liquid metals on crystals with a gap, this method's works of separation did worse than predicting no change. They are those of ideal, clean faces, and can be many times the measured ones, above all on diamond, SiC and nitrides. Our DFT code often warns that a k-mesh, which is shifted off Γ, lacks the crystal's symmetry. For 107 bulk crystals with that warning, the HSE06 gaps were within 0.1 eV of VASP's. Its effect on the slabs is untested.", "warnings": ["Nothing tests how far the two crystals would react in time, or whether this interface could be grown. Other faces, endings or oxygen contents can give very different values."], "caution": "Some of these results are doubtful; see the notes after them.", "substrate": {"formula": "ZnGa2O4", "space_group": "Fd-3m", "lattice_lengths_A": [8.322, 8.322, 8.322], "face": "(100)", "cells_in_the_ending": 1, "outer_planes_before_relaxing": "GaO₂, Zn at 1.1 Å, Ga₂O₄ at 2.2 Å (the cut goes through a plane of Ga₂O₄, and leaves it partly filled, with GaO₂)", "on_the_relaxed_bare_face": "each element's outermost atom lies at a depth of 0.0 Å for O, 1.1 Å for Ga and 1.4 Å for Zn", "hse06_gap_eV": 4.41, "r2scan_rvv10_gap_without_spin_orbit_coupling_eV": 3.2, "spin_orbit_coupling_included": true, "bare_ionisation_energy_eV": 8.93, "bare_electron_affinity_eV": 4.51}, "film": {"formula": "NbPd3", "space_group": "I4/mmm", "lattice_lengths_A": [3.896, 3.896, 7.995], "face": "(001)", "cells_in_the_ending": 1, "outer_planes_before_relaxing": "NbPd, Pd₂ at 2.0 Å", "on_the_relaxed_bare_face": "each element's outermost atom lies at a depth of 0.0 Å for Pd and 0.0 Å for Nb", "note": "The lattice lengths are the unstrained crystal's, and the bare levels the strained film's.", "bare_work_function_eV": 4.78}, "fit": "5 cells of NbPd₃(001) on 2 of ZnGa₂O₄(100), with [2-10] along [001], in 69.3 Å² and 186 atoms; the film is strained by −4.5% and −4.5% in the plane and +4.8% along its normal", "values": {"electron_barrier_eV": 0.66, "hole_barrier_eV": 3.75, "work_of_separation_J_per_m2": 2.85, "shortest_distance_across_A": 1.85, "interface_dipole_eV": -0.4}, "standard_errors": {}, "definitions": {"electron_barrier_eV": "The substrate's conduction edge less the Fermi level.", "hole_barrier_eV": "The Fermi level less the substrate's valence edge.", "work_of_separation_J_per_m2": "The energy to part the interface into two relaxed slabs, with the film still strained.", "shortest_distance_across_A": "The shortest distance between an atom of the substrate and one of the film.", "interface_dipole_eV": "How far joining raises the film's levels against the substrate's, from where a common vacuum level puts them."}, "search": ["the learned potential PET-MAD, with D3's dispersion, relaxed 48 placings of 4 pairs of endings, and has a work of separation of 3.46 J/m² for this one, against its own bare slabs", "ZnGa₂O₄ ends, before relaxing and in one cell of its face, in GaO₂, Zn at 1.1 Å, Ga₂O₄ at 2.2 Å (the cut goes through a plane of Ga₂O₄, and leaves it partly filled, with GaO₂)", "NbPd₃ ends, before relaxing and in one cell of its face, in NbPd, Pd₂ at 2.0 Å"], "other_endings": ["with ZnGa₂O₄ ending in another arrangement of the same planes, the search's own cells rank 0.55 J/m² behind in the same DFT, and that pair was taken no further"], "bonding": "shortest distance across 1.85 Å (Nb–O, the film's atom first); contacts within 1.17 times their covalent radii and 0.7 Å of both atoms' shortest: Nb–O 8.7 per nm² at 1.85–2.18 Å, Pd–O 4.3 per nm² at 2.25–2.33 Å, Pd–Ga 7.2 per nm² at 2.38–2.83 Å, Pd–Zn 4.3 per nm² at 2.59–2.61 Å", "structure": {"cell_A": [[5.885, 5.885, 0.0], [-5.885, 5.885, 0.0], [0.0, 0.0, 44.8]], "symbols": "O Ga O Zn O O Ga Ga O O Zn O O Ga Ga O O Zn O O Ga Ga O O Zn O O Ga Ga O O Zn O O Ga Ga O O Zn O O Ga Ga O O Zn O O Ga Ga O O Zn O O Ga Ga O O Zn O Ga O O Ga O Zn O O Ga Ga O O Zn O O Ga Ga O O Zn O O Ga Ga O O Zn O O Ga Ga O O Zn O O Ga Ga O O Zn O O Ga Ga O O Zn O O Ga Ga O O Zn O O Ga Ga O O Zn O Ga O Pd Pd Nb Pd Pd Pd Nb Pd Pd Pd Nb Pd Pd Pd Nb Pd Pd Pd Nb Pd Pd Pd Nb Pd Pd Pd Nb Pd Pd Pd Nb Pd Pd Pd Nb Pd Pd Pd Nb Pd Pd Pd Nb Pd Pd Pd Nb Pd Pd Pd Nb Pd Pd Pd Nb Pd Pd Pd Nb Pd", "substrate_atoms": 126, "positions_from_the_learned_potential_A": [[1.33, 3.34, 6.93], [-0.07, 4.23, 7.4], [-1.48, 5.25, 7.32], [2.41, 2.98, 8.4], [-0.05, 1.24, 9.25], [0.04, 4.49, 9.34], [-1.54, 5.88, 9.12], [-4.55, 5.91, 9.57], [2.82, 4.59, 9.48], [-3.04, 7.22, 9.34], [-0.01, 2.82, 10.4], [-4.29, 5.92, 11.44], [-1.64, 5.89, 11.28], [-2.92, 7.36, 11.43], [2.95, 4.43, 11.43], [-1.61, 8.83, 11.52], [1.62, 2.93, 11.52], [5.8, 5.88, 12.48], [2.94, 4.28, 13.41], [-2.94, 7.49, 13.41], [1.47, 2.94, 13.51], [-1.47, 8.83, 13.51], [0.0, 1.61, 13.6], [-0.0, 4.28, 13.6], [-2.94, 5.88, 14.55], [-1.34, 8.83, 15.49], [1.34, 2.94, 15.49], [-0.0, 4.41, 15.59], [0.0, 1.47, 15.59], [-4.55, 5.88, 15.68], [-1.34, 5.88, 15.68], [-2.94, 8.83, 16.63], [-0.0, 1.34, 17.57], [-0.0, 4.55, 17.57], [-1.47, 5.88, 17.67], [-4.41, 5.88, 17.67], [2.94, 4.55, 17.76], [-2.94, 7.22, 17.76], [0.0, 2.94, 18.71], [-4.28, 5.88, 19.66], [-1.61, 5.88, 19.66], [-2.94, 7.36, 19.75], [2.94, 4.41, 19.75], [-1.61, 8.83, 19.85], [1.61, 2.94, 19.85], [0.01, 0.01, 20.75], [2.95, 4.23, 21.72], [-2.95, 7.5, 21.75], [1.46, 2.94, 21.83], [-1.46, 8.79, 21.82], [-0.01, 1.59, 21.98], [0.03, 4.28, 21.94], [-2.83, 5.89, 22.79], [-1.35, 8.82, 23.85], [1.34, 2.94, 23.89], [0.0, 4.45, 23.95], [-0.02, 1.44, 23.93], [-4.57, 5.85, 24.08], [-1.27, 5.9, 23.99], [-2.92, 8.69, 25.1], [-0.13, 4.35, 26.12], [2.88, 5.61, 25.23], [0.1, 7.53, 25.92], [1.33, 9.23, 6.93], [-0.07, 10.11, 7.4], [4.41, 5.25, 7.32], [2.41, 8.87, 8.4], [-0.05, 7.13, 9.25], [0.04, 10.37, 9.34], [4.34, 5.88, 9.12], [1.34, 5.91, 9.57], [-3.06, 4.59, 9.48], [2.85, 7.22, 9.34], [-0.01, 8.7, 10.4], [1.6, 5.92, 11.44], [4.25, 5.89, 11.28], [2.97, 7.36, 11.43], [-2.93, 4.43, 11.43], [-1.61, 2.94, 11.52], [1.62, 8.81, 11.52], [-0.08, 5.88, 12.48], [-2.94, 4.28, 13.41], [2.94, 7.49, 13.41], [1.47, 8.83, 13.51], [-1.47, 2.94, 13.51], [-0.0, 7.49, 13.6], [-0.0, 10.16, 13.6], [2.94, 5.88, 14.55], [-1.34, 2.94, 15.49], [1.34, 8.83, 15.49], [-0.0, 10.3, 15.59], [0.0, 7.36, 15.59], [1.34, 5.88, 15.68], [4.55, 5.88, 15.68], [2.94, 8.83, 16.63], [0.0, 7.22, 17.57], [-0.0, 10.43, 17.57], [4.41, 5.88, 17.67], [1.47, 5.88, 17.67], [-2.94, 4.55, 17.76], [2.94, 7.22, 17.76], [0.0, 8.83, 18.71], [1.61, 5.88, 19.66], [4.28, 5.88, 19.66], [2.94, 7.36, 19.75], [-2.94, 4.41, 19.75], [-1.61, 2.94, 19.85], [1.61, 8.83, 19.85], [0.0, 5.89, 20.77], [-2.95, 4.28, 21.74], [2.95, 7.55, 21.73], [1.45, 8.85, 21.81], [-1.45, 2.98, 21.81], [0.02, 7.48, 21.96], [-0.03, 10.18, 21.91], [2.95, 5.89, 22.6], [-1.35, 3.01, 23.81], [1.29, 8.89, 23.81], [-0.06, 10.3, 23.85], [0.01, 7.34, 23.97], [1.44, 5.84, 23.99], [4.48, 5.81, 23.97], [-2.98, 3.28, 24.91], [-0.14, 10.28, 26.52], [-3.31, 5.76, 25.6], [3.1, 7.39, 25.75], [1.23, 1.95, 37.87], [-2.3, 9.01, 37.87], [1.82, 3.71, 35.89], [-2.89, 7.25, 35.89], [-2.3, 9.01, 33.8], [1.23, 1.95, 33.8], [-2.87, 7.24, 31.7], [1.82, 3.71, 31.73], [1.2, 1.93, 29.67], [-2.3, 8.99, 29.64], [1.09, 3.33, 27.52], [-2.88, 7.37, 27.35], [-1.12, 6.66, 37.87], [1.23, 7.84, 37.87], [-0.54, 8.42, 35.89], [0.64, 6.07, 35.89], [1.23, 7.83, 33.8], [-1.12, 6.66, 33.8], [0.65, 6.08, 31.71], [-0.53, 8.4, 31.69], [-1.09, 6.65, 29.49], [1.25, 7.88, 29.53], [-0.45, 8.45, 27.42], [1.01, 6.01, 27.37], [0.05, 10.19, 37.87], [-3.48, 5.48, 37.87], [-5.24, 6.07, 35.89], [1.82, 9.6, 35.89], [-3.48, 5.48, 33.8], [0.06, 10.19, 33.8], [1.82, 9.61, 31.71], [-5.23, 6.07, 31.75], [0.04, 10.19, 29.69], [-3.49, 5.5, 29.58], [-5.56, 5.96, 27.63], [-3.81, 3.87, 27.31], [-2.3, 3.13, 37.87], [0.05, 4.31, 37.87], [-1.71, 4.89, 35.89], [-0.54, 2.54, 35.89], [0.06, 4.3, 33.8], [-2.3, 3.13, 33.8], [-0.54, 2.55, 31.75], [-1.71, 4.93, 31.7], [-2.26, 3.16, 29.64], [0.07, 4.3, 29.73], [-1.48, 4.8, 27.56], [-0.6, 1.98, 26.3], [2.41, 5.48, 37.87], [4.76, 6.66, 37.87], [3.0, 7.25, 35.89], [4.17, 4.89, 35.89], [4.76, 6.66, 33.8], [2.41, 5.48, 33.8], [4.16, 4.87, 31.74], [2.98, 7.26, 31.69], [2.43, 5.48, 29.65], [4.77, 6.65, 29.71], [3.17, 7.28, 27.72], [3.39, 4.37, 27.18]], "relaxed_positions_A": [[1.33, 3.34, 6.93], [-0.07, 4.23, 7.4], [-1.48, 5.25, 7.32], [2.41, 2.98, 8.4], [-0.05, 1.24, 9.25], [0.04, 4.49, 9.34], [-1.54, 5.88, 9.12], [-4.55, 5.91, 9.57], [2.82, 4.59, 9.48], [-3.04, 7.22, 9.34], [-0.01, 2.82, 10.4], [-4.29, 5.92, 11.44], [-1.64, 5.89, 11.28], [-2.92, 7.36, 11.43], [2.95, 4.43, 11.43], [-1.61, 8.83, 11.52], [1.62, 2.93, 11.52], [5.8, 5.88, 12.48], [2.94, 4.28, 13.41], [-2.94, 7.49, 13.41], [1.47, 2.94, 13.51], [-1.47, 8.83, 13.51], [0.0, 1.61, 13.6], [0.0, 4.28, 13.6], [-2.94, 5.88, 14.55], [-1.34, 8.83, 15.49], [1.34, 2.94, 15.49], [0.0, 4.41, 15.59], [0.0, 1.47, 15.59], [-4.55, 5.88, 15.68], [-1.34, 5.88, 15.68], [-2.94, 8.83, 16.63], [0.0, 1.34, 17.57], [0.0, 4.55, 17.57], [-1.47, 5.88, 17.67], [-4.41, 5.88, 17.67], [2.94, 4.55, 17.76], [-2.94, 7.22, 17.76], [0.0, 2.94, 18.71], [-4.28, 5.88, 19.66], [-1.61, 5.88, 19.66], [-2.94, 7.36, 19.75], [2.94, 4.41, 19.75], [-1.61, 8.83, 19.85], [1.61, 2.94, 19.85], [0.01, 0.03, 20.8], [2.95, 4.24, 21.7], [-2.95, 7.49, 21.73], [1.46, 2.94, 21.87], [-1.46, 8.8, 21.84], [-0.0, 1.59, 22.01], [0.03, 4.28, 21.93], [-2.85, 5.88, 22.79], [-1.35, 8.82, 23.84], [1.36, 2.97, 23.86], [-0.0, 4.46, 23.99], [0.01, 1.46, 24.03], [-4.53, 5.83, 24.05], [-1.27, 5.91, 23.94], [-2.91, 8.71, 25.11], [-0.13, 4.41, 26.09], [2.89, 5.63, 25.24], [0.14, 7.55, 25.88], [1.33, 9.23, 6.93], [-0.07, 10.11, 7.4], [4.41, 5.25, 7.32], [2.41, 8.87, 8.4], [-0.05, 7.13, 9.25], [0.04, 10.37, 9.34], [4.34, 5.88, 9.12], [1.34, 5.91, 9.57], [-3.06, 4.59, 9.48], [2.85, 7.22, 9.34], [-0.01, 8.7, 10.4], [1.6, 5.92, 11.44], [4.25, 5.89, 11.28], [2.97, 7.36, 11.43], [-2.93, 4.43, 11.43], [-1.61, 2.94, 11.52], [1.62, 8.81, 11.52], [-0.08, 5.88, 12.48], [-2.94, 4.28, 13.41], [2.94, 7.49, 13.41], [1.47, 8.83, 13.51], [-1.47, 2.94, 13.51], [0.0, 7.49, 13.6], [0.0, 10.16, 13.6], [2.94, 5.88, 14.55], [-1.34, 2.94, 15.49], [1.34, 8.83, 15.49], [0.0, 10.3, 15.59], [0.0, 7.36, 15.59], [1.34, 5.88, 15.68], [4.55, 5.88, 15.68], [2.94, 8.83, 16.63], [0.0, 7.22, 17.57], [0.0, 10.43, 17.57], [4.41, 5.88, 17.67], [1.47, 5.88, 17.67], [-2.94, 4.55, 17.76], [2.94, 7.22, 17.76], [0.0, 8.83, 18.71], [1.61, 5.88, 19.66], [4.28, 5.88, 19.66], [2.94, 7.36, 19.75], [-2.94, 4.41, 19.75], [-1.61, 2.94, 19.85], [1.61, 8.83, 19.85], [-0.0, 5.88, 20.81], [-2.95, 4.28, 21.71], [2.95, 7.54, 21.71], [1.45, 8.85, 21.83], [-1.44, 2.97, 21.85], [0.02, 7.5, 21.94], [-0.02, 10.18, 21.92], [2.96, 5.89, 22.62], [-1.36, 3.04, 23.81], [1.3, 8.89, 23.8], [-0.06, 10.31, 23.89], [0.02, 7.34, 23.98], [1.44, 5.85, 23.97], [4.46, 5.79, 23.98], [-2.98, 3.27, 24.94], [-0.14, 10.28, 26.44], [-3.28, 5.74, 25.59], [3.1, 7.4, 25.75], [1.2, 1.95, 37.84], [-2.33, 9.01, 37.84], [1.79, 3.71, 35.86], [-2.92, 7.24, 35.87], [-2.33, 9.01, 33.78], [1.21, 1.94, 33.78], [-2.9, 7.24, 31.66], [1.79, 3.69, 31.71], [1.14, 1.92, 29.65], [-2.33, 8.96, 29.63], [1.13, 3.37, 27.53], [-2.86, 7.34, 27.32], [-1.15, 6.65, 37.84], [1.2, 7.83, 37.84], [-0.56, 8.42, 35.86], [0.61, 6.07, 35.87], [1.21, 7.83, 33.78], [-1.15, 6.65, 33.78], [0.63, 6.07, 31.7], [-0.55, 8.4, 31.68], [-1.1, 6.64, 29.5], [1.23, 7.87, 29.52], [-0.46, 8.41, 27.41], [0.98, 6.02, 27.29], [0.03, 10.18, 37.84], [-3.5, 5.48, 37.84], [-5.27, 6.06, 35.86], [1.79, 9.6, 35.87], [-3.5, 5.47, 33.78], [0.03, 10.18, 33.78], [1.8, 9.61, 31.69], [-5.26, 6.05, 31.72], [0.01, 10.17, 29.64], [-3.52, 5.51, 29.55], [-5.63, 5.94, 27.58], [-3.84, 3.83, 27.33], [-2.33, 3.12, 37.84], [0.03, 4.3, 37.84], [-1.74, 4.89, 35.86], [-0.56, 2.53, 35.87], [0.03, 4.3, 33.78], [-2.33, 3.12, 33.78], [-0.57, 2.53, 31.75], [-1.74, 4.92, 31.7], [-2.29, 3.15, 29.63], [0.02, 4.29, 29.68], [-1.52, 4.79, 27.53], [-0.59, 2.04, 26.37], [2.38, 5.48, 37.84], [4.74, 6.65, 37.84], [2.97, 7.24, 35.86], [4.15, 4.89, 35.87], [4.74, 6.65, 33.78], [2.38, 5.47, 33.78], [4.13, 4.86, 31.7], [2.95, 7.25, 31.69], [2.38, 5.45, 29.61], [4.73, 6.63, 29.7], [3.13, 7.29, 27.74], [3.45, 4.36, 27.16]], "largest_force_eV_per_A": 0.072}, "notes_on_the_results": {"warnings": ["ZnGa₂O₄'s bare levels, and so the dipole, are those of its partly filled plane, and may be far from a real surface's. So may the line-up, where the crystals hardly bond.", "The joined cell has rearranged, moving an atom of O in ZnGa₂O₄ by 3.1 Å and an atom of Pd in NbPd₃ by 1.2 Å, and another search could end elsewhere.", "The crystals have begun to react or mix, and the values include that. These atoms have lost at least half of their shortest bonds to their own crystal, and are bonded to the other: 2 O of ZnGa₂O₄ (from Ga to Nb), 1 O of ZnGa₂O₄ (from Zn to Nb), 1 Ga of ZnGa₂O₄ (from O to Pd) and 1 Pd of NbPd₃ (from Pd to O).", "Alone, the slab of ZnGa₂O₄ has rearranged, moving an atom of O by 2.9 Å. Its bare levels are that slab's, and the work is measured against it.", "The method joins the film to the table's slab again only where under 0.5 J/m² of work is left, so this joined cell is the search's own, and may not be the lowest. A lower one would have a higher work, and could have another line-up and dipole.", "The comparison with measurements had each search's own bare slabs and joined cell, so it doesn't test a work that is found this way."]}, "run_times": ["structure search with the learned potential PET-MAD and D3 (186 atoms): 866 s on 16 vCPUs (AMD EPYC).", "r²SCAN+rVV10 potentials and edges of a bulk crystal in our DFT code (14 atoms): 4 s on 16 vCPUs (AMD EPYC).", "HSE06 band edges of a bulk crystal in our DFT code (14 atoms): 18 s on 16 vCPUs (Intel Xeon).", "r²SCAN+rVV10 relaxation of a slab in our DFT code, 5 runs (60 to 186 atoms): 44 to 2,433 s each on 16 vCPUs (AMD EPYC, Intel Xeon).", "r²SCAN+rVV10 single point of a slab in our DFT code, 2 runs (186 atoms): 233 to 268 s each on 60 vCPUs (Intel Xeon).", "r²SCAN+rVV10 single point of a slab in our DFT code, 3 runs (60 to 126 atoms): 74 to 167 s each on 16 vCPUs (AMD EPYC).", "r²SCAN+rVV10 single point of the table's slab in our DFT code (126 atoms): 208 s on 16 vCPUs (Intel Xeon).", "HSE06 band edges of ZnGa₂O₄, at listed points and over the zone, in our DFT code (14 atoms): 19 s on 16 vCPUs (AMD EPYC)."]}